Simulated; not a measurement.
{"series": "Pairs of Zr on a site of Sc with a defect on a site of O in bixbyite Sc2O3, at the charge -1", "what_changes": "the partner", "about": "These values are gathered from the members' own records, and the series may have further members that aren't given here. A pair of members is compared in the methods that have both. The methods disagree on it if two put it in opposite orders, each by more than any stated margin, and it's otherwise too close to tell if one is within that margin. Signs are counted likewise. A percentage is null where the mean size is within the margin. Agreement between methods doesn't show that they're right.", "quantities": [{"quantity": "the relaxation volume with the Fermi level tied to the valence band's edge, in Å³", "methods_and_checks": ["Plane-wave PAW DFT, from supercells' stresses, with each method on its own lattice. Against measurements, and as a share of their mean size, HSE06 missed the volumes of 12 dopants in Si, Ge, GaAs and diamond by 20% on average, the pressure shifts of 16 levels in Si, Ge, GaAs and InP by 19%, and the traceless dipoles of 6 defects in Si and diamond by 26%, with every clear sign right. Most of those levels' shifts are largely the band's own. No other host was checked, and so no oxide or nitride."], "members": [{"member": "F on a site of O", "HSE06": 9.9, "DD-r²SCAN": 9.6, "r²SCAN": 9.8}, {"member": "a vacancy of O", "HSE06": 4.0, "DD-r²SCAN": 4.0, "r²SCAN": 4.1}], "agreement": {"margin": 0.7, "all methods": {"on_each_member's_sign": {"agree": 2, "disagree": 0}, "on_each_pair's_order": {"agree": 1, "disagree": 0}}, "DD-r²SCAN against HSE06": {"on_each_member's_sign": {"agree": 2, "disagree": 0}, "on_each_pair's_order": {"agree": 1, "disagree": 0}, "mean_difference": -0.15, "mean_absolute_difference_as_percent_of_the_mean_size": 2.2, "mean_absolute_difference_in_changes_between_members_as_percent_of_their_mean_size": 5.1}, "r²SCAN against HSE06": {"on_each_member's_sign": {"agree": 2, "disagree": 0}, "on_each_pair's_order": {"agree": 1, "disagree": 0}, "mean_difference": 0.0, "mean_absolute_difference_as_percent_of_the_mean_size": 1.4, "mean_absolute_difference_in_changes_between_members_as_percent_of_their_mean_size": 3.4}}}]}